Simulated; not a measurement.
{"property": "how strain changes a point defect's energies", "host": "α-quartz", "formula": "SiO2", "defect": "an interstitial F paired with an interstitial H", "symbol": "F_i–H_i", "method": "Plane-wave PAW DFT, in a supercell of 144 sites with one k-point away from Γ, Gaussian smearing of 0.01 eV and no symmetry, at 0 K and without vibrations, dispersion or spin–orbit coupling. Each charge starts from its own lowest site, structure and spin, which a search of many sites, rebonded shapes and random moves had found in r²SCAN and HSE06, without strain and with an older build. HSE06 relaxed the atoms to 0.005 eV/Å without strain, and to 0.01 at each strain of the series. DD-r²SCAN and r²SCAN each moved the atoms again, without strain. Each method has its own lattice and elastic constants, and its cutoff's middle is 510 eV in HSE06, 570 eV in DD-r²SCAN and 570 eV in r²SCAN. DD-r²SCAN is a dielectric-dependent global hybrid on r²SCAN, whose 41.7% of exact exchange is the inverse of r²SCAN's optical permittivity. G₀W₀ gives only the slope of the host's gap, on r²SCAN's orbitals and lattice and among 4×4×2 k-points, and warned that its gap or screening isn't converged. Each relaxed cell was searched for lower electronic states, with an open shell's net spin held. A strained one starts from the unstrained structure and magnetic order, so another form may come lower under strain. Dipoles come from the stress less the perfect supercell's, averaged over the defect's own symmetry. Charged formation energies have Kumagai and Oba's correction, with r²SCAN's static permittivity and its slope in the strain. Their dipoles take the band edge's own slope, in place of the program's estimated offset.", "known_error": "Against measurements, and as a share of their mean size, HSE06 missed the volumes of 12 dopants in Si, Ge, GaAs and diamond by 20% on average, the pressure shifts of 16 levels in Si, Ge, GaAs and InP by 19%, and the traceless dipoles of 6 defects in Si and diamond by 26%, with every clear sign right. Most of those levels' shifts are largely the band's own. No other host was checked, and so no oxide or nitride.", "definitions": "Strain and stress are positive in tension. The conventional cell's a lies along x and its b in the plane of x and y, and tensors are listed as xx, yy, zz, yz, xz and xy. The elastic dipole is minus the formation energy's slope in the strain, with the atoms' chemical potentials fixed. The relaxation volume is that energy's slope in the pressure, where 1 Å³ is 6.24 meV/GPa. It's the crystal's change of volume at a fixed number of sites. An atom's listed neighbours are only its nearest, and may leave out bonds that are over about a tenth longer. A charged defect's values depend on where its electrons go, and have the Fermi level tied to the valence band's top unless they name the conduction band. Where a strain splits either edge, dipoles and slopes take its mean, while the series takes the highest valence state and the lowest conduction one. Under biaxial strain the crystal is a film on the named plane with a free face, and under uniaxial stress a bar along the named direction with free sides, both by linear elasticity. Slopes are for the printed orientation under each equivalent plane or direction. The series takes at each sign the one that lowers the energy most, as if the defect could turn. Each charge is oriented and turned by itself, so the difference of two charges' printed slopes needn't be a level's. The values hold only for the printed form and its copies under the host's symmetry. Any form on an unlike site or along an unlike bond wasn't strained, though it can lie close in energy and have slopes of the other sign.", "notes": ["In this host relaxation volumes, and the slopes that follow from them, can depend on the supercell's size. In r²SCAN a larger supercell changed 5 of 14 tested states' relaxation volumes in this host by 12 to 26%.", "A charged state's volume from the pressure series' energies is rough in this host. A level that involves a strongly relaxed state can depend on the cell. ", "At the charge -2: In the search this pair lay above its separated parts at every Fermi level, so it isn't bound, and would last only while they can't move.", "All the methods share a supercell and k-point that needn't have the host's symmetry. Where an unpaired electron has nearly equal orbitals to choose from, that can pick one or turn the dipole."], "host_crystal": {"space_group": "P3_221", "a_b_c_Å": {"HSE06": [4.982, 4.982, 5.467], "DD-r²SCAN": [4.904, 4.904, 5.392], "r²SCAN": [4.919, 4.919, 5.416]}, "volume_per_atom_Å3": {"HSE06": 13.06, "DD-r²SCAN": 12.48, "r²SCAN": 12.61}, "bulk_modulus_GPa": {"HSE06": 32, "DD-r²SCAN": 36, "r²SCAN": 38}, "elastic_constants_in_HSE06_GPa": {"C11": 87, "C12": -3, "C13": 7, "C14": 20, "C24": -20, "C33": 94, "C44": 55, "C56": 20, "C66": 45}, "band_gap_eV": {"HSE06": 7.7, "DD-r²SCAN": 10.63, "r²SCAN": 6.61}, "gap_under_pressure_meV_per_GPa": {"HSE06": 105.0, "DD-r²SCAN": 129.0, "r²SCAN": 93.1, "G₀W₀": 77.2}, "dipole_to_add_per_unit_charge_for_the_conduction_band_in_HSE06_eV": [3.5, 3.5, 3.0, 0.0, 0.0, 0.0]}, "states": [{"charge": 1, "net_spin_μB": 1, "structure_in_HSE06": {"point_group_within_0.04_Å": "1", "in_words": "One H lies between the sites, with 1 O at 1.00 Å. One F lies between the sites, with 1 Si at 1.62 Å. One O has 2 Si at 1.69 to 1.82 Å, and lies 0.56 Å from a site of O, which in the perfect crystal has 2 neighbours at a mean 1.61 Å. A site of O, which in the perfect crystal has 2 neighbours at a mean 1.61 Å, is empty, with 1 Si at 1.60 Å and 1 Si at 1.81 Å from its middle. In all, the count of empty sites is 1, and that of guests and atoms off their own sites 4. The host's other largest moves are O by 0.39 Å and Si by 0.32 Å. The largest moments, in μB, are 0.73 on O and 0.12 on F.", "nearest_atoms_Å": ["O 1.02 -0.66 -2.15", "F -0.34 -1.11 -0.62", "H -0.08 1.56 1.16", "O -0.38 0.66 0.85", "Si 0.53 0.25 -0.65", "Si 1.85 -2.06 -2.60", "Si -1.98 0.37 1.38", "O -2.03 1.49 2.52"]}, "Bader_charges_and_volumes_in_HSE06": "H +0.67 e and 1.3 Å³; F -0.78 e and 15.1 Å³; O -1.00 e and 14.1 Å³; the perfect host's O -1.68 e and 18.2 Å³; the perfect host's Si +3.35 e and 2.7 Å³", "elastic_dipole_eV": {"HSE06": [-0.1, -0.2, 6.5, 2.9, -4.5, -3.8], "DD-r²SCAN": [-0.3, -0.2, 7.5, 3.4, -5.2, -3.5], "r²SCAN": [-0.1, 0.3, 7.2, 2.9, -4.3, -2.5]}, "relaxation_volume_Å3": {"HSE06": 8.8, "DD-r²SCAN": 8.6, "r²SCAN": 8.7}, "relaxation_volume_with_the_Fermi_level_at_the_conduction_band_Å3": {"HSE06": 25.6, "DD-r²SCAN": 29.3, "r²SCAN": 23.6}, "slopes_of_the_formation_energy": {"meV_per_%_of_biaxial_strain": {"(0 0 1)": {"HSE06": 13, "DD-r²SCAN": 17, "r²SCAN": 14}}, "meV_per_%_of_strain_under_uniaxial_stress": {"[1 0 0]": {"HSE06": 17, "DD-r²SCAN": 22, "r²SCAN": 19}, "[1 1 0]": {"HSE06": 20, "DD-r²SCAN": 16, "r²SCAN": 12}, "[0 1 0]": {"HSE06": -19, "DD-r²SCAN": -16, "r²SCAN": -12}}}}, {"charge": 0, "net_spin_μB": 0, "structure_in_HSE06": {"point_group_within_0.1_Å": "1", "in_words": "One H lies between the sites, with 1 O at 0.96 Å. One F lies between the sites, with 1 Si at 1.60 Å. One O has 2 Si at 1.60 Å, and lies 0.59 Å from a site of O, which in the perfect crystal has 2 neighbours at a mean 1.61 Å. The host's other largest moves are Si by 0.63 Å, O by 0.38 Å and O by 0.38 Å.", "nearest_atoms_Å": ["H 0.81 2.05 -1.19", "O -1.28 0.00 0.49", "F 0.26 -1.88 0.71", "O -0.07 1.69 -1.05", "Si 0.17 -0.46 -0.01", "Si -2.50 0.03 1.51", "O -3.76 0.53 0.66"]}, "Bader_charges_and_volumes_in_HSE06": "H +0.64 e and 2.0 Å³; F -0.89 e and 13.2 Å³; O -1.67 e and 17.2 Å³", "elastic_dipole_eV": {"HSE06": [8.2, 4.9, 5.6, -3.8, 0.5, -0.7], "DD-r²SCAN": [10.2, 4.7, 6.2, -2.7, 0.5, -0.6], "r²SCAN": [10.4, 4.9, 6.2, -2.6, 0.6, -0.8]}, "relaxation_volume_Å3": {"HSE06": 31.6, "DD-r²SCAN": 31.7, "r²SCAN": 30.6}, "slopes_of_the_formation_energy": {"meV_per_%_of_biaxial_strain": {"(0 0 1)": {"HSE06": -123, "DD-r²SCAN": -140, "r²SCAN": -139}}, "meV_per_%_of_strain_under_uniaxial_stress": {"[1 0 0]": {"HSE06": -91, "DD-r²SCAN": -102, "r²SCAN": -99}, "[1 1 0]": {"HSE06": -35, "DD-r²SCAN": -30, "r²SCAN": -28}, "[0 1 0]": {"HSE06": -52, "DD-r²SCAN": -47, "r²SCAN": -47}}}}, {"charge": -2, "net_spin_μB": 0, "structure_in_HSE06": {"point_group_within_0.1_Å": "1", "in_words": "One H lies between the sites, with 1 Si at 1.52 Å. One F lies between the sites, with 1 Si at 1.73 Å. One O has 1 Si at 1.56 Å and 1 Si at 1.76 Å, and lies 0.70 Å from a site of O, which in the perfect crystal has 2 neighbours at a mean 1.61 Å. The host's other largest moves are O by 0.66 Å, Si by 0.38 Å, O by 0.37 Å and O by 0.34 Å.", "nearest_atoms_Å": ["O -0.76 -0.55 1.02", "H 0.30 1.28 0.05", "F 0.46 -0.74 -1.07", "Si -0.77 0.34 -0.50", "Si 0.09 -1.79 1.45", "O -0.70 1.18 -2.05", "O -0.74 -2.41 2.72", "O -0.78 3.12 -3.66"]}, "Bader_charges_and_volumes_in_HSE06": "H -0.73 e and 9.6 Å³; F -0.90 e and 13.5 Å³; O -1.66 e and 15.8 Å³", "elastic_dipole_eV": {"HSE06": [1.3, 7.6, 5.9, -5.4, -0.8, -0.2], "DD-r²SCAN": [2.9, 8.2, 6.5, -5.9, -0.6, -0.3], "r²SCAN": [4.0, 8.2, 6.5, -5.7, -0.7, -0.4]}, "relaxation_volume_Å3": {"HSE06": 24.4, "DD-r²SCAN": 26.0, "r²SCAN": 26.1}, "relaxation_volume_with_the_Fermi_level_at_the_conduction_band_Å3": {"HSE06": -9.3, "DD-r²SCAN": -15.3, "r²SCAN": -3.7}, "slopes_of_the_formation_energy": {"meV_per_%_of_biaxial_strain": {"(0 0 1)": {"HSE06": -80, "DD-r²SCAN": -101, "r²SCAN": -107}}, "meV_per_%_of_strain_under_uniaxial_stress": {"[1 0 0]": {"HSE06": -26, "DD-r²SCAN": -38, "r²SCAN": -40}, "[1 1 0]": {"HSE06": -46, "DD-r²SCAN": -45, "r²SCAN": -45}, "[0 1 0]": {"HSE06": -44, "DD-r²SCAN": -46, "r²SCAN": -49}}}}], "levels": [{"transition": "(+1/0)", "notes": ["In HSE06 and r²SCAN it lies outside the gap."], "above_the_valence_band_eV": {"HSE06": -0.04, "DD-r²SCAN": 1.71, "r²SCAN": -0.61}, "growth_of_its_distance_from_the_valence_band_meV_per_GPa": {"HSE06": 142, "DD-r²SCAN": 144, "r²SCAN": 137}, "growth_of_its_distance_from_the_conduction_band_meV_per_GPa": {"HSE06": -37, "DD-r²SCAN": -15, "r²SCAN": -44}}, {"transition": "(0/-2)", "above_the_valence_band_eV": {"HSE06": 6.55, "DD-r²SCAN": 8.35, "r²SCAN": 5.57}, "growth_of_its_distance_from_the_valence_band_meV_per_GPa": {"HSE06": -23, "DD-r²SCAN": -18, "r²SCAN": -14}, "growth_of_its_distance_from_the_conduction_band_meV_per_GPa": {"HSE06": 128, "DD-r²SCAN": 147, "r²SCAN": 107}}], "agreement_of_the_methods": "Each of the defect's volumes and slopes has 3 methods. Of the 21 that aren't close to zero, they agree on every sign, and their range is a median 21% of the largest size. They agree on the order of the charges' volumes.", "series_in_HSE06": {"hydrostatic_pressure": {"volume_change_%": [-1.5, 0.0, 1.5], "pressure_GPa": [0.52, 0.0, -0.45], "band_gap_eV": [7.754, 7.702, 7.649], "charge_+1": {"change_in_formation_energy_meV": [28, 0, -22], "the_same_at_the_conduction_band_meV": [80, 0, -75], "mean_distance_from_H_to_its_1_nearest_O_Å": [1.003, 1.001, 0.999], "mean_distance_from_F_to_its_1_nearest_Si_Å": [1.619, 1.618, 1.616]}, "charge_0": {"change_in_formation_energy_meV": [97, 0, -90], "mean_distance_from_H_to_its_1_nearest_O_Å": [0.965, 0.964, 0.964], "mean_distance_from_F_to_its_1_nearest_Si_Å": [1.597, 1.596, 1.595]}, "charge_-2": {"change_in_formation_energy_meV": [79, 0, -78], "mean_distance_from_H_to_its_1_nearest_Si_Å": [1.523, 1.523, 1.524], "mean_distance_from_F_to_its_1_nearest_Si_Å": [1.728, 1.728, 1.729]}, "(+1/0)_above_the_valence_band_eV": [0.027, -0.11], "notes": ["At 0 and +1.5%, (+1/0) lies in the valence band, so the charge +1 isn't stable in the gap there, though the supercell holds it."], "(0/-2)_above_the_valence_band_eV": [6.537, 6.546, 6.552]}, "biaxial_strain_on_(0 0 1)": {"strain_%": [-2.0, -1.0, 0.0, 1.0, 2.0], "stress_GPa": [-1.82, -0.88, 0.0, 0.78, 1.53], "volume_change_per_unit_strain": 1.85, "band_gap_eV": [7.834, 7.768, 7.702, 7.633, 7.55], "rise_of_the_valence_top_beyond_its_mean_slope_meV": [-1, -1, 0, 4, 21], "charge_+1": {"change_in_formation_energy_meV": [-22, -12, 0, 15, 40], "the_same_at_the_conduction_band_meV": [109, 54, 0, -54, -112], "mean_distance_from_H_to_its_1_nearest_O_Å": [1.007, 1.004, 1.001, 0.998, 0.994], "mean_distance_from_F_to_its_1_nearest_Si_Å": [1.618, 1.618, 1.618, 1.617, 1.614]}, "charge_0": {"change_in_formation_energy_meV": [266, 128, 0, -116, -213], "mean_distance_from_H_to_its_1_nearest_O_Å": [0.965, 0.965, 0.964, 0.964, 0.963], "mean_distance_from_F_to_its_1_nearest_Si_Å": [1.599, 1.597, 1.596, 1.596, 1.596]}, "charge_-2": {"change_in_formation_energy_meV": [192, 89, 0, -82, -173], "mean_distance_from_H_to_its_1_nearest_Si_Å": [1.52, 1.522, 1.523, 1.524, 1.524], "mean_distance_from_F_to_its_1_nearest_Si_Å": [1.727, 1.727, 1.728, 1.729, 1.73]}, "notes": ["At 0, +1% and +2%, (+1/0) lies in the valence band, so the charge +1 isn't stable in the gap there, though the supercell holds it."], "(0/-2)_above_the_valence_band_eV": [6.509, 6.527, 6.546, 6.563, 6.566]}, "uniaxial_stress_along_[1 0 0]_unless_another_is_named": {"strain_%": [-1.0, 0.0, 1.0], "stress_GPa": [-0.8, 0.0, 0.8], "volume_change_per_unit_strain": 0.89, "band_gap_eV": [7.733, 7.702, 7.657], "rise_of_the_valence_top_beyond_its_mean_slope_meV": [0, 0, 13], "charge_+1": {"direction": ["[1 1 0]", null, "[0 1 0]"], "change_in_formation_energy_meV": [-17, 0, -10], "the_same_at_the_conduction_band_meV": [14, 0, -55], "mean_distance_from_H_to_its_1_nearest_O_Å": [1.005, 1.001, 1.0], "mean_distance_from_F_to_its_1_nearest_Si_Å": [1.617, 1.618, 1.617]}, "charge_0": {"direction": ["[1 1 0]", null, "[1 0 0]"], "change_in_formation_energy_meV": [36, 0, -85], "mean_distance_from_H_to_its_1_nearest_O_Å": [0.964, 0.964, 0.964], "mean_distance_from_F_to_its_1_nearest_Si_Å": [1.596, 1.596, 1.598]}, "charge_-2": {"direction": ["[1 0 0]", null, "[1 1 0]"], "change_in_formation_energy_meV": [36, 0, -73], "mean_distance_from_H_to_its_1_nearest_Si_Å": [1.523, 1.523, 1.523], "mean_distance_from_F_to_its_1_nearest_Si_Å": [1.729, 1.728, 1.73]}, "notes": ["At 0 and +1%, (+1/0) lies in the valence band, so the charge +1 isn't stable in the gap there, though the supercell holds it."], "(0/-2)_above_the_valence_band_eV": [6.546, 6.546, 6.553]}}, "run_times": ["HSE06 relaxation and search for lower states of the perfect supercell, in the DFT code (144 atoms): 24 s on one H200.", "HSE06 relaxation and search for lower states, in the DFT code (146 atoms): 34 s on one H200.", "HSE06 relaxations and searches for lower states under strain of the perfect supercell, in the DFT code, 2 runs (144 atoms): 36 to 37 s each on one H100.", "HSE06 relaxations and searches for lower states under strain of the perfect supercell, in the DFT code, 3 runs (144 atoms): 38 to 68 s each on one H200.", "HSE06 relaxations and searches for lower states under strain, in the DFT code (146 atoms): 194 s on one H200.", "HSE06 relaxation and search for lower states, in the DFT code, 2 runs (146 atoms): 27 to 36 s each on one H100.", "HSE06 relaxations and searches for lower states under strain, in the DFT code, 2 runs (146 atoms): 141 to 148 s each on one H100.", "DD-r²SCAN relaxation and search for lower states of the perfect supercell, in the DFT code (144 atoms): 47 s on one H200.", "DD-r²SCAN relaxation and search for lower states, in the DFT code (146 atoms): 57 s on one H200.", "DD-r²SCAN relaxation and search for lower states, in the DFT code, 2 runs (146 atoms): 39 to 44 s each on one H100.", "r²SCAN relaxation and search for lower states of the perfect supercell, in the DFT code (144 atoms): 97 s on 8 vCPUs (AMD EPYC).", "r²SCAN relaxation and search for lower states, in the DFT code, 3 runs (146 atoms): 140 to 478 s each on 8 vCPUs (AMD EPYC, Intel Xeon)."]}